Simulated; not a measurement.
{"reaction": "CoH(PF3)3 + Si2H6 → CoH(SiH3)2(PF3)3", "what": "Oxidative addition in the gas: the metal inserts into the Si–SiH3 bond of Si2H6.", "about": "One reaction of two uncharged molecules in the gas. The first is a precursor for atomic layer or chemical vapour deposition, a fragment of one or the product of its earlier exchanges, and the other a co-reactant, etchant, by-product or radical that it may meet. Such reactions run where doses overlap, and are only analogues of those on a surface. The reaction was listed by rule, so the same pair may react faster in another way, and its molecules may never have been made. Each is taken as a monomer, though some, such as BH3 and many of Al's, dimerise. Formulas show which atoms are joined, and no multiple bonds.", "method": {"program": "PySCF 2.15.1, in Gaussian basis sets with density fitting. Elements beyond Kr have scalar-relativistic core potentials, and lighter ones no relativity.", "search": "The learned potential OrbMol-v2 searched each molecule's shapes, conformers and spins. It sought the path from random guesses with the bonds half made, and by drawing the free molecules together, and followed each saddle down on both sides. Isomers of one complex are taken to interconvert freely.", "structures": "The lowest few forms of each molecule and the lowest path's saddles were relaxed in ωB97X-D3(BJ), in def2-TZVP with def2-SVP on C and H. So were that path's intermediates, and the reactants' complex and the deepest one where the potential binds them by over 34 kJ/mol, in one whole spin. That functional also gave the harmonic vibrations (by finite differences), the dipoles, the Mayer bond orders and the Hirshfeld charges, whose free atoms are spherical, spin-restricted Hartree–Fock ones.", "energies": "Single points on those structures in def2-TZVPD, with no counterpoise correction. ωB97M-V is the main method, and each molecule has the spin that is lowest in it. Open shells are unrestricted, and so is a singlet saddle, pair's complex or molecule with a partly filled d shell, where ωB97X-D3(BJ) finds that lower. Those states were tested for stability only in that functional, from which the others start. The d⁰ molecules of Cr, Ru and Os were tested too, unless a doubt says otherwise, but are taken as open shells only where all four functionals prefer that by 8 kJ/mol or more, since exact exchange favours it. Other singlet molecules are restricted and untested. r²SCAN has no exact exchange, and usually puts barriers too low. Spin–orbit coupling is left out, but for the levels of free O, OH and halogen atoms, which are from separate first-order PBE0 runs in our DFT code.", "thermal_terms": "Ideal gases at 1 bar, of rigid rotors with unscaled harmonic vibrations, each in one conformer. The entropy of modes under about 100 cm⁻¹ is damped by Grimme's formula. All the methods share these terms.", "rates": "Transition-state theory from the free reactants over each saddle, with Eckart's tunnelling. That is in series with their meeting, as hard spheres 5 Å across, and with the products' parting, by detailed balance with such a meeting (or for a single product, with its falling apart at kT/h). They're forward rates, in the limit of high pressure, with any complex in a steady state. An error of 10 kJ/mol changes one eightfold at 300 °C. The shared entropies' error can be tenfold too, and isn't in the spread."}, "known_errors": ["Against measurements on small molecules, ωB97M-V missed three of our five marks. Its reaction enthalpies are off by 7 kJ/mol on average (8%) in 27 cases with no transition metal, which passed, and by 20 (24%) in 14 with one, which missed. Its 16 rates of abstraction are off threefold on average, which passed. Its 12 other rates are off twentyfold, and their changes between like cases by 106%, which missed. The worst are its only two of transition metals: Ti(NMe2)4 with NH3 is ten million times too slow, for no known reason, and Fe(CO)4 with H2, which changes spin, 20,000 times too fast. Its 20 activation energies are off by 7 kJ/mol (42%), which missed. In that order CCSD(T), which lacks that Ti case, is off by 6%, 16%, elevenfold, eightfold and 21%. Four more cases have no calculated rate. Nearly all the rates are of silanes and germanes, and none is of Mo, W, Ru, Rh or Ir, nor of an exchange between centres, a silylation, an addition to an oxo or a transfer of O.", "In 47 random cases with a rate, most of them small, a separate search from other random starts gave one over ten times higher in 1 (2%), by 300,000 times, and over ten times lower in 2.", "DFT refines only the potential's lowest saddle for a stage, unless that fails. "], "molecules": {"CoH(PF3)3": {"spin": "singlet", "other_spins_over_it_kJ_mol": {"triplet": {"ωB97M-V": 20.7, "PW6B95-D3(BJ)": 20.4, "PBE0-D3(BJ)": 16.3, "r²SCAN-D4": 40.8}}, "charges_e": ["Co -0.18"], "dipole_D": 1.08, "symmetry_number": 1}, "Si2H6": {"spin": "singlet", "reacting_bonds": ["Si–Si 2.33 Å, order 0.95"], "charges_e": ["Si +0.20"], "dipole_D": 0.0, "symmetry_number": 6}, "CoH(SiH3)2(PF3)3": {"spin": "singlet", "reacting_bonds": ["Co–Si 2.29 Å, order 0.75", "Co–Si 2.27 Å, order 0.71"], "charges_e": ["Co -0.29"], "dipole_D": 0.83, "symmetry_number": 1}}, "the_parted_bond_in_the_product": "Si–Si 2.91 Å, order 0.17", "reaction_enthalpy_at_298_K_kJ_mol": {"ωB97M-V": -153.3, "PW6B95-D3(BJ)": -141.8, "PBE0-D3(BJ)": -150.3, "r²SCAN-D4": -164.9, "range": "23.1 kJ/mol, 15% of their mean size", "signs": "agree"}, "of_which_zero_point_kJ_mol": 14.0, "reaction_entropy_at_298_K_J_mol_K": -189.9, "ωB97M-V_reaction_free_energy_at_1_bar_kJ_mol": {"100 °C": -82.3, "200 °C": -63.3, "300 °C": -44.5, "400 °C": -25.8}, "paths": [{"whole_spin": "singlet", "tries": 128, "path": "The lowest found. A lower one may exist.", "stages": [{"imaginary_mode_cm-1": "411i", "enthalpy_over_the_free_reactants_at_298_K_kJ_mol": {"ωB97M-V": -23.8, "PW6B95-D3(BJ)": -29.2, "PBE0-D3(BJ)": -31.7, "r²SCAN-D4": -36.2, "range": "12.4 kJ/mol, 41% of their mean size", "signs": "agree"}, "of_which_zero_point_kJ_mol": 5.9, "entropy_at_298_K_J_mol_K": -182.7, "parting": ["Si–Si 2.36 Å, order 0.84"], "forming": ["Co–Si 2.62 Å, order 0.28", "Co–Si 2.82 Å, order 0.23"], "charge_on_the_first_reactants_atoms_e": -0.02, "structure_Å": "Co 0.00 0.00 0.00; F -0.08 1.86 -2.48; P 0.46 0.50 -1.96; F -0.01 -0.40 -3.14; F 1.95 0.66 -2.37; F -0.07 2.52 1.76; P 0.89 1.59 0.95; F 1.65 2.72 0.17; F 1.96 1.36 2.07; F -3.06 -0.80 0.56; P -2.03 0.14 -0.15; F -2.73 0.20 -1.55; F -2.59 1.48 0.41; H -0.40 -0.17 1.43; Si 1.64 -2.04 -0.01; H 2.09 -0.69 0.39; H 2.35 -2.40 -1.26; H 2.00 -2.97 1.09; Si -0.58 -2.73 -0.38; H -0.15 -4.14 -0.63; H -1.34 -2.34 -1.59; H -1.42 -2.78 0.84"}]}], "rates": {"°C": [100, 200, 300, 400], "log10_rate_constant_cm3_per_molecule_and_s": {"ωB97M-V": [-12.7, -13.2, -13.6, -13.8], "PW6B95-D3(BJ)": [-11.9, -12.6, -13.1, -13.3], "PBE0-D3(BJ)": [-11.6, -12.4, -12.8, -13.2], "r²SCAN-D4": [-11.0, -11.9, -12.4, -12.8], "range": [1.7, 1.3, 1.2, 1.0]}, "ωB97M-V_log10_chance_per_collision": [-3.2, -3.8, -4.1, -4.4], "ωB97M-V_limited_at_300_°C_by": "a saddle", "ωB97M-V_tunnelling_factor_at_the_highest_saddle": [1.0, 1.0, 1.0, 1.0]}, "doubts": ["A single product has to lose its energy in collisions, so at a reactor's low pressure the rate can be far lower, or the product may fall apart in another way.", "Some of these results are doubtful; see the notes after them."], "notes_on_the_results": {"doubts": ["Its highest saddle lies below the free reactants in electronic energy, where transition-state theory overstates the rate. No barrier was sought on the way into the complex before it."]}, "run_times": ["search over shapes, conformers and spins, with the learned potential OrbMol-v2, 3 runs (8 to 22 atoms): 16 to 97 s each on 4 vCPUs (AMD EPYC, Intel Xeon).", "ωB97X-D3(BJ) relaxations and vibrations, and single points in four functionals, in PySCF, 2 runs (14 to 22 atoms): 4,094 to 6,091 s each on 32 vCPUs (AMD EPYC).", "ωB97X-D3(BJ) relaxations and vibrations, and single points in four functionals, in PySCF (8 atoms): 60 s on 4 vCPUs (AMD EPYC).", "search for a reaction's path, with the learned potential OrbMol-v2, 2 runs (22 atoms): 706 to 765 s each on 16 vCPUs (AMD EPYC).", "ωB97X-D3(BJ) saddle search and vibrations, and single points in four functionals, in PySCF (22 atoms): 7,433 s on 32 vCPUs (AMD EPYC).", "ωB97X-D3(BJ) relaxation of a complex, in PySCF (22 atoms): 3,235 s on 32 vCPUs (AMD EPYC)."]}